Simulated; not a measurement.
{"material": "amorphous Si₆₅Sc₂₇Ta₈ oxide", "family": "silicate, aluminate and oxynitride glasses", "design": {"Al": 0, "Mg": 0, "Sr": 0, "La": 0, "Y": 0, "Sc": 27, "Ta": 8, "Ti": 0, "nitrogen": 0}, "nominal_atomic_percent": {"Si": 22.38, "Sc": 9.29, "Ta": 2.75, "O": 65.58}, "method": "One small cell of this glass, which a learned potential quenched from the melt. r²SCAN in the DFT code relaxed the atoms without spin, in a cell whose volume the potential had set, and HSE06 was run on the result. A gap lies between a cell's highest filled and lowest empty levels at Γ, so tail and defect states count. The formation energy is from the elements' crystals and O₂ and N₂ molecules, with no correction. The quench is many orders of magnitude faster than any real melt's, and the glass has no hydrogen or pores, so a deposited film may be denser or lighter. This composition may crystallise or unmix when it is really melted.", "check_against_measurements": "None of these values has been checked against measurements.", "atoms_in_the_cell": {"O": 53, "Sc": 8, "Si": 18, "Ta": 2}, "shows_crystalline_order": false, "formation_energy_ev_per_atom": -3.107, "r2scan_gap_ev": 4.461, "hse06_gap_ev": 5.703, "relaxation": {"converged": true, "steps": 10, "energy_change_ev": -0.135, "largest_force_left_ev_per_angstrom": 0.04}, "structure_from_the_learned_potential": {"cubic_cell_side_angstrom": 10.521, "positions_angstrom": {"O": [[8.752, 5.654, 9.484], [1.509, 8.741, 5.011], [7.644, 5.777, 7.079], [9.933, 9.265, 9.978], [6.297, 3.855, 6.318], [3.041, 4.573, 6.813], [2.875, 9.672, 8.792], [8.706, 2.865, 7.253], [3.133, 8.096, 1.804], [1.987, 0.268, 6.579], [9.973, 3.893, 2.808], [10.164, 0.05, 5.388], [0.486, 3.72, 5.208], [9.206, 0.618, 8.253], [1.433, 5.059, 8.902], [5.987, 8.711, 4.824], [8.832, 2.236, 4.373], [4.42, 0.281, 0.252], [4.418, 9.779, 6.565], [3.306, 6.223, 3.496], [8.49, 4.747, 4.812], [5.606, 7.346, 2.62], [5.603, 3.327, 8.909], [9.642, 0.608, 1.219], [7.319, 1.811, 1.588], [8.058, 7.557, 3.565], [3.938, 1.458, 7.929], [0.985, 5.885, 2.022], [6.714, 0.49, 5.901], [8.545, 2.839, 9.746], [4.256, 5.817, 0.952], [0.477, 2.557, 8.777], [4.669, 0.418, 4.177], [7.695, 4.808, 1.258], [10.235, 7.622, 6.727], [1.89, 0.652, 3.938], [1.144, 6.325, 4.848], [6.257, 6.089, 4.835], [4.617, 8.022, 10.147], [6.346, 6.049, 9.857], [8.128, 7.411, 0.892], [2.206, 7.031, 7.165], [10.143, 8.642, 2.071], [3.747, 2.957, 4.974], [7.582, 10.472, 10.218], [4.18, 2.208, 1.952], [2.812, 3.06, 9.976], [3.954, 5.914, 8.8], [8.0, 8.732, 8.252], [7.703, 9.674, 2.181], [0.529, 3.701, 0.593], [2.054, 3.562, 2.944], [1.587, 9.946, 0.8]], "Sc": [[4.541, 3.14, 7.039], [8.703, 3.175, 1.252], [4.53, 2.284, 10.375], [8.578, 1.108, 5.924], [1.567, 7.378, 3.118], [7.333, 4.112, 8.4], [8.884, 7.03, 7.963], [2.267, 4.541, 4.812]], "Si": [[6.467, 7.44, 3.997], [3.321, 0.039, 7.481], [8.634, 9.867, 9.146], [7.177, 5.068, 5.684], [1.11, 7.439, 6.017], [1.206, 10.395, 5.223], [4.787, 6.433, 10.057], [2.618, 5.659, 7.94], [7.95, 0.416, 1.211], [5.481, 10.145, 5.373], [1.357, 3.604, 9.675], [9.439, 2.232, 8.543], [0.007, 9.778, 0.881], [8.504, 8.262, 2.199], [9.615, 3.62, 4.439], [4.125, 6.814, 2.249], [7.759, 5.995, 0.209], [0.899, 4.297, 2.092]], "Ta": [[3.455, 1.764, 3.552], [3.353, 9.392, 0.091]]}}, "structure_relaxed_by_dft": {"cubic_cell_side_angstrom": 10.521, "positions_angstrom": {"O": [[8.798, 5.747, 9.5], [1.562, 8.743, 5.06], [7.712, 5.782, 7.082], [9.883, 9.234, 9.97], [6.332, 3.894, 6.351], [3.064, 4.5, 6.822], [2.841, 9.644, 8.751], [8.718, 2.86, 7.24], [3.122, 8.058, 1.793], [2.028, 0.358, 6.554], [9.965, 3.82, 2.808], [10.182, 0.033, 5.424], [0.488, 3.716, 5.208], [9.216, 0.641, 8.279], [1.441, 5.064, 8.883], [6.02, 8.755, 4.822], [8.805, 2.229, 4.433], [4.401, 0.182, 0.238], [4.411, 9.797, 6.564], [3.278, 6.187, 3.492], [8.509, 4.764, 4.803], [5.58, 7.327, 2.659], [5.597, 3.284, 8.88], [9.646, 0.61, 1.188], [7.359, 1.854, 1.603], [8.043, 7.567, 3.554], [3.954, 1.439, 8.021], [0.939, 5.863, 2.073], [6.674, 0.556, 5.93], [8.534, 2.897, 9.73], [4.283, 5.805, 0.966], [0.472, 2.576, 8.786], [4.658, 0.443, 4.186], [7.718, 4.865, 1.267], [10.324, 7.646, 6.82], [1.88, 0.627, 3.907], [1.146, 6.324, 4.884], [6.27, 6.123, 4.879], [4.601, 7.989, 10.106], [6.363, 6.015, 9.845], [8.046, 7.475, 0.882], [2.284, 6.992, 7.164], [10.111, 8.645, 2.057], [3.759, 2.947, 4.933], [7.566, 10.517, 10.218], [4.127, 2.14, 1.878], [2.797, 3.094, 9.987], [3.982, 5.819, 8.819], [7.973, 8.786, 8.221], [7.689, 9.723, 2.199], [0.507, 3.736, 0.585], [2.058, 3.534, 2.939], [1.567, 9.914, 0.766]], "Sc": [[4.588, 3.094, 7.001], [8.702, 3.23, 1.218], [4.464, 2.198, 10.256], [8.58, 1.084, 5.95], [1.556, 7.34, 3.147], [7.315, 4.115, 8.368], [8.893, 7.092, 7.969], [2.256, 4.507, 4.819]], "Si": [[6.464, 7.461, 4.01], [3.32, 0.052, 7.481], [8.609, 9.894, 9.142], [7.213, 5.097, 5.693], [1.163, 7.443, 6.055], [1.22, 10.401, 5.225], [4.803, 6.393, 10.062], [2.657, 5.612, 7.93], [7.957, 0.452, 1.21], [5.478, 10.174, 5.385], [1.342, 3.624, 9.674], [9.433, 2.251, 8.55], [10.51, 9.769, 0.859], [8.471, 8.304, 2.194], [9.602, 3.602, 4.448], [4.109, 6.794, 2.255], [7.777, 6.037, 0.196], [0.883, 4.266, 2.108]], "Ta": [[3.443, 1.747, 3.517], [3.314, 9.324, 0.039]]}}, "run_times": ["a learned potential's quench at 7 K/ps in LAMMPS, 4 melts to a run, 4 runs (398 to 401 atoms): 3,084 to 3,155 s each on 4 vCPUs (AMD EPYC).", "a learned potential's quench of 6 small cells in LAMMPS (81 atoms): 180 s on 4 vCPUs (AMD EPYC).", "r²SCAN relaxation, 6 runs (81 to 82 atoms): 29 to 132 s each on 16 vCPUs (AMD EPYC, Intel Xeon).", "r²SCAN single point, 6 runs (81 to 82 atoms): 6 to 22 s each on 16 vCPUs (AMD EPYC, Intel Xeon).", "HSE06 single point, 6 runs (81 to 82 atoms): 16 to 84 s each on 16 vCPUs (AMD EPYC, Intel Xeon)."]}